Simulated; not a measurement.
{"subject": "Diffusion of Al along the (21-31) twin boundary of Ru (hcp)", "series": ["Solutes and the host's own atoms diffusing along the (21-31) twin boundary of Ru (hcp), in which the moving element changes", "Diffusion of Al along grain boundaries of Ru (hcp), in which the boundary changes", "Diffusion of Al along the (21-31) twin boundary of metals, in which the host changes"], "method": "Plane-wave PAW r²SCAN, at a cutoff of 450 eV, with no spin–orbit coupling, zero-point energy, tunnelling or entropy. The periodic cell has 168 sites and one defect, 8.9 Å from its images. Its size is fixed, as are the atoms at its second boundary, 12.4 Å away. The perfect crystal's cell has 96 sites, and meshes that are about as dense. A learned potential proposed the defect's forms and the hops between them, some of several atoms at once, within about 4.5 Å of the boundary. An optimiser of ours then relaxed on r²SCAN's forces the forms that might be lowest, and the forms and saddles of the lowest routes, aiming at 0.03 eV/Å, on 4 k-points and with a Gaussian smearing of 0.25 eV. Those runs had no spin. It passed by those of the host's hops that the potential, corrected by the case's DFT results, put about 0.3 eV or more under their route's top. For some lesser hop it found only a path that stays under the route's top, and no saddle. Hops in which atoms pass from site to site in a ring round the cell were left out. Each relaxed hop was traced from end to end, in steps that move no atom by more than about 1 Å, so a short one may have no points but its ends and its top. No frequencies were calculated. Each energy is a single point on 25 k-points, with a search for lower electronic states, extrapolated from a smearing of 0.15 eV. There the program solves a few k-points and interpolates to the rest, and the search's trials take a coarser mesh. The other methods are such single points on r²SCAN's deciding structures, on 25 k-points, scaled to their own volume of Ru: PBEsol (360 eV, lengths × 0.9954) and RPBE (360 eV, lengths × 1.0116). Lengths, charges and moments are r²SCAN's. A route is a chain of hops that carries Al on without end, at least partly along the named direction, and its migration barrier is its highest point over that defect's lowest form. A guest and its vacancy or extra atom travel together, within about half the cell's width, so routes on which they part are left out. Each activation energy counts from the lowest state in its own cell, so where the boundary binds the mover it can have a higher one than the crystal and still carry more. An activation energy adds the cost of forming that defect from the lowest state of Al in the same cell, with the host's atoms taken from or given to the perfect crystal.", "known_errors": "In random cases without a gap, a second search, twice as hard and on another potential, changed the easiest direction's value by 0.03 eV on average (2% of the mean value), and by over 0.1 eV in 4 of 32, and the other direction's by 0.02 eV on average (1% of the mean value), and by over 0.1 eV in 3 of 32. In tests, mostly of metals' grain boundaries, a new search in a cell of about twice the area changed the easiest direction's value by 0.15 eV on average (8% of the mean value), and by over 0.1 eV in 7 of 12, and the other direction's by 0.13 eV on average (6% of the mean value), and by over 0.1 eV in 3 of 11. One ordered boundary or interface at 0 K isn't a real one, which is more disordered and has many routes.", "lab_check": "This sort missed its lab check, of activation energies in metals. Differences between guests in one metal were off by 0.41 eV, or 148% of their measured size. Differences between metals' self-diffusion were off by 0.50 eV, or 54% of their measured size. Most guests' measurements are of the triple product, which includes segregation, and were compared with the route's top over the guest in the perfect crystal. The median of three of our higher-energy boundaries stood for a polycrystal. Each was taken in its easiest direction, though a real polycrystal needs the harder ones too.", "clean_boundary": {"method": "r²SCAN", "crystal": "hcp", "disorientation_deg": 31.92, "energy_J_m2": 1.965, "excess_volume_A": 0.3, "work_of_separation_J_m2": 5.08, "roomiest_hole_radius_A": 2.09, "roomiest_hole_radius_in_the_bulk_A": 1.89, "repeat_in_coincidence_cells": 1, "found_by": "A search of 1,665 trials on interatomic potentials, ranked by the learned PET-MAD, varied the grains' slide, the boundary's number of atoms and its repeat, at the crystal's composition. r²SCAN relaxed the lowest candidates, and this is the lowest of those that ended soundly, or the simplest that ties with it."}, "in_the_perfect_crystal": [{"defect": "Al on a site", "searched": {"PET-MAD": {"starts": 5, "forms": 1}, "r²SCAN": {"forms": 1}}, "forms": [{"form": "A", "Al": {"neighbours_A": {"Ru": [2.66, 2.66, 2.67, 2.67, 2.67, 2.67, 2.72, 2.72, 2.72, 2.72, 2.72, 2.72]}, "next_atom_beyond_those_A": 3.78, "Voronoi_volume_A3": 13.8, "from_the_nearest_Ru_site_A": 0.0, "Bader_charge_e": 2.05}, "over_the_lowest_form_eV": {"r²SCAN": 0.0}}], "lowest_form_over_the_lowest_state_of_Al_here_eV": {"r²SCAN": 0.0, "PBEsol": 0.0, "RPBE": 0.0}}, {"defect": "Al in place of Ru, with one Ru vacancy", "searched": {"PET-MAD": {"starts": 40, "forms": 11, "paths": 29}, "r²SCAN": {"forms": 8, "paths": 3, "further_tops_looked_at": 2}}, "forms": [{"form": "A", "Al": {"neighbours_A": {"Ru": [2.63, 2.63, 2.67, 2.67, 2.69, 2.71, 2.71, 2.71, 2.71, 2.75, 2.76]}, "next_atom_beyond_those_A": 3.73, "Voronoi_volume_A3": 15.0, "from_the_nearest_Ru_site_A": 0.06, "Bader_charge_e": 1.97}, "emptiest_Ru_site_before_it_was_emptied": {"neighbours_A": {"Ru": [2.64, 2.64, 2.64, 2.64, 2.64, 2.64, 2.7, 2.7, 2.7, 2.7, 2.7, 2.7]}, "next_atom_beyond_those_A": 3.78, "Voronoi_volume_A3": 13.5}, "nearest_atom_to_that_site_now_A": 2.58, "Al_to_that_A": 2.58, "over_the_lowest_form_eV": {"r²SCAN": 0.0}}, {"form": "B", "Al": {"neighbours_A": {"Ru": [2.65, 2.65, 2.65, 2.65, 2.68, 2.68, 2.68, 2.73, 2.73, 2.75, 2.79]}, "next_atom_beyond_those_A": 3.73, "Voronoi_volume_A3": 15.0, "from_the_nearest_Ru_site_A": 0.04, "Bader_charge_e": 1.96}, "emptiest_Ru_site_before_it_was_emptied": {"neighbours_A": {"Ru": [2.64, 2.64, 2.64, 2.64, 2.64, 2.64, 2.7, 2.7, 2.7, 2.7, 2.7, 2.7]}, "next_atom_beyond_those_A": 3.78, "Voronoi_volume_A3": 13.5}, "nearest_atom_to_that_site_now_A": 2.61, "Al_to_that_A": 2.66, "over_the_lowest_form_eV": {"r²SCAN": 0.08}}], "lowest_form_over_the_lowest_state_of_Al_here_eV": {"r²SCAN": 2.63, "PBEsol": 2.81, "RPBE": 2.46}, "main_hops": [{"hop": 1, "between_forms": ["B", "B"], "atoms_that_move_A": [["Al", 2.62]], "Al_at_the_top": {"neighbours_A": {"Ru": [2.37, 2.44, 2.44, 2.53, 2.86, 2.86, 2.86, 2.86]}, "next_atom_beyond_those_A": 3.48, "Voronoi_volume_A3": 16.9, "Bader_charge_e": 2.01}, "top_over_its_two_ends_eV": {"r²SCAN": [0.86, 0.86]}, "top_over_the_lowest_form_eV": {"r²SCAN": 0.94}}, {"hop": 2, "between_forms": ["B", "B"], "atoms_that_move_A": [["Ru", 2.73]], "Ru_at_the_top": {"neighbours_A": {"Al": [2.4], "Ru": [2.45, 2.45, 2.56, 2.8, 2.8, 2.8, 2.81]}, "next_atom_beyond_those_A": 3.44, "Voronoi_volume_A3": 16.8, "Bader_charge_e": -0.35}, "top_over_its_two_ends_eV": {"r²SCAN": [2.04, 2.04]}, "top_over_the_lowest_form_eV": {"r²SCAN": 2.12}}, {"hop": 3, "between_forms": ["A", "B"], "atoms_that_move_A": [["Ru", 2.63]], "Ru_at_the_top": {"neighbours_A": {"Ru": [2.42, 2.47, 2.47], "Al": [2.46]}, "next_atom_beyond_those_A": 2.91, "Voronoi_volume_A3": 17.3, "Bader_charge_e": -0.31}, "top_over_its_two_ends_eV": {"r²SCAN": [2.12, 2.04]}, "top_over_the_lowest_form_eV": {"r²SCAN": 2.12}}], "lowest_route_in_any_direction": {"hops_in_a_repeat": 5, "repeat_A": 2.7, "highest_hop": 3, "migration_barrier_eV": {"r²SCAN": 2.12, "PBEsol": 2.23, "RPBE": 1.97}}}, {"defect": "Al as an interstitial, or on a site beside an interstitial Ru atom", "not_calculated": "The learned potential put this defect's forms, and any routes that it found, over 1 eV above another's."}], "at_the_boundary": [{"defect": "Al on a site", "searched": {"PET-MAD": {"starts": 36, "forms": 20}, "r²SCAN": {"forms": 10}}, "forms": [{"form": "A", "Al": {"height_A": 1.03, "neighbours_A": {"Ru": [2.42, 2.54, 2.57, 2.59, 2.63, 2.63, 2.64, 2.75, 2.76, 2.79]}, "next_atom_beyond_those_A": 3.31, "Voronoi_volume_A3": 14.1, "from_the_nearest_Ru_site_A": 0.14, "Bader_charge_e": 2.0}, "over_the_lowest_form_eV": {"r²SCAN": 0.0}}, {"form": "B", "Al": {"height_A": 1.45, "neighbours_A": {"Ru": [2.4, 2.51, 2.58, 2.58, 2.6, 2.63, 2.64, 2.65, 2.66, 2.88]}, "next_atom_beyond_those_A": 3.6, "Voronoi_volume_A3": 13.7, "from_the_nearest_Ru_site_A": 0.15, "Bader_charge_e": 2.05}, "over_the_lowest_form_eV": {"r²SCAN": 0.04}}], "lowest_form_over_the_lowest_state_of_Al_here_eV": {"r²SCAN": 0.0, "PBEsol": 0.0, "RPBE": 0.0}}, {"defect": "Al in place of Ru, with one Ru vacancy", "searched": {"PET-MAD": {"starts": 292, "forms": 297, "paths": 808}, "r²SCAN": {"forms": 28, "paths": 23, "further_tops_looked_at": 41}}, "forms": [{"form": "A", "Al": {"height_A": 0.53, "neighbours_A": {"Ru": [2.65, 2.67, 2.67, 2.69, 2.73, 2.77, 2.89, 2.89, 2.9, 2.99]}, "next_atom_beyond_those_A": 3.34, "Voronoi_volume_A3": 17.5, "from_the_nearest_Ru_site_A": 0.44, "Bader_charge_e": 1.72}, "emptiest_Ru_site_before_it_was_emptied": {"height_A": 1.34, "neighbours_A": {"Ru": [2.33, 2.57, 2.59, 2.59, 2.59, 2.6, 2.64, 2.67, 2.72, 2.83]}, "next_atom_beyond_those_A": 3.66, "Voronoi_volume_A3": 13.8}, "nearest_atom_to_that_site_now_A": 1.91, "Al_to_that_A": 1.91, "over_the_lowest_form_eV": {"r²SCAN": 0.0}}, {"form": "B", "Al": {"height_A": 0.53, "neighbours_A": {"Ru": [2.57, 2.59, 2.6, 2.66, 2.72, 2.81, 2.86, 2.98, 3.03, 3.07, 3.11]}, "next_atom_beyond_those_A": 3.49, "Voronoi_volume_A3": 16.8, "from_the_nearest_Ru_site_A": 0.5, "Bader_charge_e": 1.77}, "emptiest_Ru_site_before_it_was_emptied": {"height_A": 0.91, "neighbours_A": {"Ru": [2.33, 2.6, 2.62, 2.63, 2.65, 2.65, 2.66, 2.7, 2.71, 2.79]}, "next_atom_beyond_those_A": 3.33, "Voronoi_volume_A3": 14.2}, "nearest_atom_to_that_site_now_A": 2.13, "Al_to_that_A": 2.17, "over_the_lowest_form_eV": {"r²SCAN": 0.3}}, {"form": "C", "Al": {"height_A": 0.57, "neighbours_A": {"Ru": [2.52, 2.54, 2.65, 2.67, 2.71, 2.77, 2.77, 2.82, 2.87, 2.94]}, "next_atom_beyond_those_A": 3.3, "Voronoi_volume_A3": 15.6, "from_the_nearest_Ru_site_A": 0.17, "Bader_charge_e": 1.87}, "emptiest_Ru_site_before_it_was_emptied": {"height_A": 0.91, "neighbours_A": {"Ru": [2.33, 2.6, 2.62, 2.63, 2.65, 2.65, 2.66, 2.7, 2.71, 2.79]}, "next_atom_beyond_those_A": 3.33, "Voronoi_volume_A3": 14.2}, "nearest_atom_to_that_site_now_A": 2.08, "Al_to_that_A": 3.91, "over_the_lowest_form_eV": {"r²SCAN": 0.45}}, {"form": "D", "Al": {"height_A": 2.32, "neighbours_A": {"Ru": [2.55, 2.64, 2.65, 2.68, 2.71, 2.71, 2.72, 2.76, 2.76, 2.8]}, "next_atom_beyond_those_A": 3.35, "Voronoi_volume_A3": 15.7, "from_the_nearest_Ru_site_A": 0.11, "Bader_charge_e": 1.88}, "emptiest_Ru_site_before_it_was_emptied": {"height_A": 1.69, "neighbours_A": {"Ru": [2.47, 2.57, 2.58, 2.6, 2.6, 2.6, 2.61, 2.65, 2.67, 2.7, 2.91]}, "next_atom_beyond_those_A": 3.65, "Voronoi_volume_A3": 13.3}, "nearest_atom_to_that_site_now_A": 2.25, "Al_to_that_A": 2.61, "over_the_lowest_form_eV": {"r²SCAN": 0.85}}, {"form": "E", "Al": {"height_A": 1.76, "neighbours_A": {"Ru": [2.46, 2.54, 2.55, 2.59, 2.63, 2.63, 2.64, 2.66, 2.72, 2.92]}, "next_atom_beyond_those_A": 3.54, "Voronoi_volume_A3": 14.6, "from_the_nearest_Ru_site_A": 0.08, "Bader_charge_e": 1.99}, "emptiest_Ru_site_before_it_was_emptied": {"height_A": 2.41, "neighbours_A": {"Ru": [2.62, 2.63, 2.63, 2.65, 2.66, 2.67, 2.68, 2.68, 2.7, 2.71, 2.73]}, "next_atom_beyond_those_A": 3.67, "Voronoi_volume_A3": 14.3}, "nearest_atom_to_that_site_now_A": 2.52, "Al_to_that_A": 2.63, "over_the_lowest_form_eV": {"r²SCAN": 1.34}}], "lowest_form_over_the_lowest_state_of_Al_here_eV": {"r²SCAN": 1.2, "PBEsol": 1.24, "RPBE": 1.1}, "main_hops": [{"hop": 1, "between_forms": ["E", "D"], "atoms_that_move_A": [["Al", 2.57]], "Al_at_the_top": {"height_A": 2.02, "neighbours_A": {"Ru": [2.4, 2.44, 2.46, 2.59, 2.79, 2.85, 2.9]}, "next_atom_beyond_those_A": 3.03, "Voronoi_volume_A3": 17.0, "Bader_charge_e": 1.94}, "top_over_its_two_ends_eV": {"r²SCAN": [0.31, 0.8]}, "top_over_the_lowest_form_eV": {"r²SCAN": 1.65}}, {"hop": 2, "between_forms": ["one that isn't listed", "one that isn't listed"], "atoms_that_move_A": [["Ru", 1.79]], "Ru_at_the_top": {"height_A": 0.75, "neighbours_A": {"Ru": [2.57, 2.58, 2.6, 2.74, 2.75, 2.99, 3.09, 3.21]}, "next_atom_beyond_those_A": 3.24, "Voronoi_volume_A3": 18.6, "Bader_charge_e": 0.1, "moment_muB": 1.0}, "top_over_the_lowest_form_eV": {"r²SCAN": 1.67}}, {"hop": 3, "between_forms": ["A", "one that isn't listed"], "atoms_that_move_A": [["Ru", 2.74]], "Ru_at_the_top": {"height_A": 0.98, "neighbours_A": {"Al": [2.34], "Ru": [2.38, 2.41]}, "next_atom_beyond_those_A": 2.83, "Voronoi_volume_A3": 17.5, "Bader_charge_e": -0.44}, "top_over_the_lowest_form_eV": {"r²SCAN": 1.73}}, {"hop": 4, "between_forms": ["one that isn't listed", "B"], "atoms_that_move_A": [["Ru", 2.76]], "Ru_at_the_top": {"height_A": 1.36, "neighbours_A": {"Ru": [2.37, 2.39, 2.63, 2.65, 2.77, 2.85], "Al": [2.47]}, "next_atom_beyond_those_A": 2.98, "Voronoi_volume_A3": 15.9, "Bader_charge_e": -0.33}, "top_over_the_lowest_form_eV": {"r²SCAN": 1.73}}, {"hop": 5, "between_forms": ["C", "B"], "atoms_that_move_A": [["Ru", 2.58], ["Ru", 2.52]], "Ru_at_the_top": {"height_A": 1.22, "neighbours_A": {"Ru": [2.31, 2.43, 2.54, 2.58, 2.61, 2.83, 2.85, 3.0], "Al": [2.9]}, "next_atom_beyond_those_A": 3.34, "Voronoi_volume_A3": 15.4, "Bader_charge_e": -0.05}, "top_over_its_two_ends_eV": {"r²SCAN": [1.34, 1.49]}, "top_over_the_lowest_form_eV": {"r²SCAN": 1.78}}], "lowest_route_along_[-12-1-3]": {"hops_in_a_repeat": 26, "repeat_A": {"[-12-1-3]": 1.43, "normal to [-12-1-3]": 6.17}, "highest_hop": 5, "migration_barrier_eV": {"r²SCAN": 1.78, "PBEsol": 1.93, "RPBE": 1.65}}, "lowest_route_along_the_normal_to_[-12-1-3]": {"hops_in_a_repeat": 26, "repeat_A": {"[-12-1-3]": 1.43, "normal to [-12-1-3]": 6.17}, "highest_hop": 5, "migration_barrier_eV": {"r²SCAN": 1.78, "PBEsol": 1.93, "RPBE": 1.65}}}, {"defect": "Al as an interstitial, or on a site beside an interstitial Ru atom", "searched": {"PET-MAD": {"starts": 257, "forms": 86, "paths": 1305}, "r²SCAN": {"forms": 7, "paths": 4, "further_tops_looked_at": 33}}, "forms": [{"form": "A", "Al": {"height_A": 0.45, "neighbours_A": {"Ru": [2.25, 2.3, 2.36, 2.39, 2.48, 2.54, 2.59, 2.66]}, "next_atom_beyond_those_A": 3.07, "Voronoi_volume_A3": 12.4, "from_the_nearest_Ru_site_A": 1.98, "Bader_charge_e": 2.17}, "over_the_lowest_form_eV": {"r²SCAN": 0.0}}, {"form": "B", "Al": {"height_A": 0.02, "neighbours_A": {"Ru": [2.29, 2.3, 2.38, 2.4, 2.42, 2.43, 2.56, 2.76, 2.81]}, "next_atom_beyond_those_A": 3.43, "Voronoi_volume_A3": 12.2, "from_the_nearest_Ru_site_A": 1.85, "Bader_charge_e": 2.14}, "over_the_lowest_form_eV": {"r²SCAN": 0.16}}, {"form": "C", "Al": {"height_A": 0.75, "neighbours_A": {"Ru": [2.34, 2.34, 2.5, 2.51, 2.63, 2.66, 2.69, 2.73, 2.73]}, "next_atom_beyond_those_A": 3.09, "Voronoi_volume_A3": 13.5, "from_the_nearest_Ru_site_A": 0.56, "Bader_charge_e": 2.09}, "Ru_atom_farthest_off_a_site": {"height_A": 0.33, "neighbours_A": {"Ru": [2.29, 2.4, 2.45, 2.52, 2.61, 2.62, 2.66, 2.82], "Al": [2.34]}, "next_atom_beyond_those_A": 3.25, "Voronoi_volume_A3": 12.9, "from_the_nearest_Ru_site_A": 1.81}, "Al_to_that_A": 2.34, "host_atoms_well_off_their_sites": 1, "over_the_lowest_form_eV": {"r²SCAN": 0.67}}], "lowest_form_over_the_lowest_state_of_Al_here_eV": {"r²SCAN": 1.1, "PBEsol": 1.09, "RPBE": 1.02}, "main_hops": [{"hop": 1, "between_forms": ["A", "B"], "atoms_that_move_A": [["Al", 3.52]], "Al_at_the_top": {"height_A": 0.17, "neighbours_A": {"Ru": [2.24, 2.31, 2.38, 2.55, 2.62, 2.67, 2.67, 2.83]}, "next_atom_beyond_those_A": 3.0, "Voronoi_volume_A3": 13.8, "Bader_charge_e": 2.04}, "top_over_its_two_ends_eV": {"r²SCAN": [1.46, 1.31]}, "top_over_the_lowest_form_eV": {"r²SCAN": 1.46}}, {"hop": 2, "between_forms": ["C", "one that isn't listed"], "atoms_that_move_A": [["Al", 2.53], ["Ru", 1.89], ["Ru", 1.77]], "Al_at_the_top": {"height_A": 0.32, "neighbours_A": {"Ru": [2.26, 2.37, 2.4, 2.4, 2.45, 2.47, 2.6]}, "next_atom_beyond_those_A": 3.05, "Voronoi_volume_A3": 13.1, "Bader_charge_e": 2.06}, "top_over_the_lowest_form_eV": {"r²SCAN": 1.9}}, {"hop": 3, "between_forms": ["C", "B"], "atoms_that_move_A": [["Al", 2.71], ["Ru", 1.85]], "Al_at_the_top": {"height_A": 0.33, "neighbours_A": {"Ru": [2.28, 2.34, 2.36, 2.37, 2.44]}, "next_atom_beyond_those_A": 2.8, "Voronoi_volume_A3": 14.0, "Bader_charge_e": 2.09}, "top_over_its_two_ends_eV": {"r²SCAN": [1.31, 1.83]}, "top_over_the_lowest_form_eV": {"r²SCAN": 1.98}}], "lowest_route_along_[-12-1-3]": {"hops_in_a_repeat": 2, "repeat_A": {"[-12-1-3]": 5.05, "normal to [-12-1-3]": 0.0}, "highest_hop": 1, "migration_barrier_eV": {"r²SCAN": 1.46, "PBEsol": 1.6, "RPBE": 1.38}}, "lowest_route_along_the_normal_to_[-12-1-3]": {"hops_in_a_repeat": 4, "repeat_A": {"[-12-1-3]": 1.43, "normal to [-12-1-3]": 6.17}, "highest_hop": 3, "migration_barrier_eV": {"r²SCAN": 1.98, "PBEsol": 2.07, "RPBE": 1.83}}}], "result": {"in the perfect crystal": {"carried_in_r²SCAN_by": "Al in place of Ru, with one Ru vacancy", "activation_energy_eV": {"r²SCAN": 4.75, "PBEsol": 5.04, "RPBE": 4.43}}, "along [-12-1-3]": {"carried_in_r²SCAN_by": "Al as an interstitial, or on a site beside an interstitial Ru atom", "activation_energy_eV": {"r²SCAN": 2.56, "PBEsol": 2.69, "RPBE": 2.4}}, "along the normal to [-12-1-3]": {"carried_in_r²SCAN_by": "Al in place of Ru, with one Ru vacancy", "activation_energy_eV": {"r²SCAN": 2.99, "PBEsol": 3.16, "RPBE": 2.75}}, "easiest_top_over_the_lowest_state_in_the_perfect_crystal_eV": {"r²SCAN": 1.98, "PBEsol": 2.04, "RPBE": 1.84}, "easiest_direction_less_the_perfect_crystal_eV": {"r²SCAN": -2.19, "PBEsol": -2.35, "RPBE": -2.03}, "with_the_segregation_energy_counted": {"about": "That difference plus the segregation energy is the change in the activation energy of the flux of Al, while it's dilute and in equilibrium with the perfect crystal. A strongly bound one soon fills its sites, and then gains less.", "easiest_direction_less_the_perfect_crystal_eV": {"r²SCAN": -2.78, "PBEsol": -3.0, "RPBE": -2.59}, "agreement": "The methods agree on the sign. In r²SCAN, PBEsol and RPBE that flux has a lower activation energy along the boundary. They span 0.41 eV, or 14% of the largest."}, "log10_rates": {"about": "The common logarithm of (kT/h) exp(−E/kT), per second, with that activation energy as E. The prefactor is assumed, and entropies and correlation are left out, so it may be off by a few powers of ten.", "at_100_C": {"easiest direction": {"r²SCAN": -21.7, "PBEsol": -23.4, "RPBE": -19.5, "spread": 3.9}, "perfect crystal": {"r²SCAN": -51.3, "PBEsol": -55.2, "RPBE": -46.9, "spread": 8.3}}, "at_400_C": {"easiest direction": {"r²SCAN": -6.0, "PBEsol": -7.0, "RPBE": -4.8, "spread": 2.2}, "perfect crystal": {"r²SCAN": -22.4, "PBEsol": -24.6, "RPBE": -20.0, "spread": 4.6}}}}, "structures": {"of": "Al as an interstitial, or on a site beside an interstitial Ru atom, at the boundary, relaxed in r²SCAN", "cell_A": [[8.6692, 6.1701, 0.0], [-6.474, 6.1701, 0.0], [0.0, 0.0, 24.8674]], "boundary_at_z_A": 12.43, "symbols": "Ru Ru Ru Ru Ru Ru Ru Ru Ru Ru Ru Ru Ru Ru Ru Ru Ru Ru Ru Ru Ru Ru Ru Ru Ru Ru Ru Ru Ru Ru Ru Ru Ru Ru Ru Ru Ru Ru Ru Ru Ru Ru Ru Ru Ru Ru Ru Ru Ru Ru Ru Ru Ru Ru Ru Ru Ru Ru Ru Ru Ru Ru Ru Ru Ru Ru Ru Ru Ru Ru Ru Ru Ru Ru Ru Ru Ru Ru Ru Ru Ru Ru Ru Ru Ru Ru Ru Ru Ru Ru Ru Ru Ru Ru Ru Ru Ru Ru Ru Ru Ru Ru Ru Ru Ru Ru Ru Ru Ru Ru Ru Ru Ru Ru Ru Ru Ru Ru Ru Ru Ru Ru Ru Ru Ru Ru Ru Ru Ru Ru Ru Ru Ru Ru Ru Ru Ru Ru Ru Ru Ru Ru Ru Ru Ru Ru Ru Ru Ru Ru Ru Ru Ru Ru Ru Ru Ru Ru Ru Ru Ru Ru Ru Ru Ru Ru Ru Ru Al", "lowest_form_A": [[4.06, 0.1, 0.57], [3.13, 2.56, 0.91], [-0.53, 4.72, 1.59], [0.55, 2.3, 1.69], [1.62, 5.29, 23.46], [2.69, 2.96, 23.52], [0.23, 3.25, 24.3], [1.37, 0.72, 24.65], [2.63, 6.27, 0.57], [1.7, 8.73, 0.91], [-1.96, 10.88, 1.59], [-0.88, 8.47, 1.69], [0.19, 11.46, 23.46], [1.26, 9.12, 23.52], [-1.19, 9.42, 24.3], [-0.06, 6.89, 24.65], [7.68, 6.27, 0.57], [6.75, 8.73, 0.91], [3.09, 10.88, 1.59], [4.17, 8.47, 1.69], [5.24, 11.46, 23.46], [6.31, 9.12, 23.52], [3.86, 9.42, 24.3], [4.99, 6.89, 24.65], [2.03, 4.41, 2.39], [2.36, 0.62, 2.5], [4.89, 0.36, 3.25], [3.81, 2.76, 3.47], [1.29, 2.47, 4.14], [0.2, 4.87, 4.24], [2.72, 4.58, 4.97], [3.08, 0.81, 5.12], [0.56, 0.52, 5.83], [-0.52, 2.94, 6.0], [2.01, 2.63, 6.71], [0.94, 5.05, 6.86], [3.46, 4.77, 7.6], [3.84, 0.99, 7.72], [1.28, 0.68, 8.4], [0.21, 3.11, 8.59], [2.77, 2.82, 9.25], [1.63, 5.2, 9.5], [-0.9, 4.91, 10.24], [4.56, 1.12, 10.29], [2.05, 0.84, 10.81], [0.97, 3.29, 11.05], [3.59, 3.01, 11.75], [2.24, 5.46, 12.2], [-0.46, 6.13, 12.98], [0.4, 3.72, 13.41], [4.15, 1.45, 14.12], [3.05, 3.87, 14.12], [1.5, 1.74, 15.1], [1.24, 5.56, 14.97], [-1.3, 5.8, 15.73], [-0.23, 3.41, 15.96], [2.32, 3.69, 16.62], [3.43, 1.28, 16.76], [0.88, 1.6, 17.55], [0.54, 5.36, 17.6], [3.06, 5.66, 18.32], [4.14, 3.24, 18.48], [1.61, 3.54, 19.2], [2.7, 1.13, 19.36], [0.17, 1.41, 20.1], [-0.2, 5.19, 20.22], [2.34, 5.49, 20.93], [3.42, 3.07, 21.05], [0.87, 3.37, 21.74], [2.01, 0.99, 21.99], [4.54, 1.27, 22.71], [-0.89, 5.06, 22.81], [0.61, 10.58, 2.39], [0.94, 6.79, 2.5], [3.47, 6.53, 3.25], [2.38, 8.93, 3.47], [-0.14, 8.63, 4.15], [-1.23, 11.04, 4.24], [1.3, 10.75, 4.98], [1.66, 6.98, 5.12], [-0.87, 6.69, 5.84], [-1.94, 9.11, 6.0], [0.59, 8.8, 6.71], [-0.49, 11.22, 6.86], [2.03, 10.93, 7.59], [2.41, 7.16, 7.74], [-0.12, 6.87, 8.45], [-1.21, 9.28, 8.57], [1.35, 8.98, 9.25], [0.22, 11.38, 9.5], [-2.31, 11.12, 10.2], [3.11, 7.31, 10.34], [0.6, 7.08, 11.02], [-0.41, 9.43, 11.05], [2.02, 9.11, 11.84], [0.74, 11.6, 12.21], [-1.87, 12.22, 13.01], [-0.94, 9.76, 13.37], [2.71, 7.6, 14.05], [1.63, 10.0, 14.13], [0.16, 7.92, 14.87], [-0.18, 11.69, 14.96], [-2.72, 11.96, 15.72], [-1.63, 9.57, 15.93], [0.9, 9.86, 16.62], [2.0, 7.46, 16.72], [-0.53, 7.76, 17.45], [-0.89, 11.53, 17.6], [1.63, 11.81, 18.32], [2.71, 9.4, 18.47], [0.18, 9.72, 19.18], [1.27, 7.3, 19.34], [-1.25, 7.58, 20.09], [-1.63, 11.36, 20.21], [0.91, 11.66, 20.93], [1.99, 9.24, 21.04], [-0.55, 9.54, 21.73], [0.58, 7.16, 21.98], [3.12, 7.44, 22.71], [-2.32, 11.23, 22.81], [5.66, 10.58, 2.39], [5.98, 6.79, 2.5], [8.51, 6.53, 3.24], [7.43, 8.93, 3.47], [4.91, 8.63, 4.15], [3.82, 11.04, 4.24], [6.34, 10.75, 4.98], [6.7, 6.98, 5.12], [4.18, 6.69, 5.84], [3.11, 9.11, 6.0], [5.64, 8.8, 6.71], [4.56, 11.21, 6.85], [7.09, 10.93, 7.6], [7.45, 7.16, 7.73], [4.93, 6.87, 8.46], [3.84, 9.28, 8.59], [6.39, 8.97, 9.27], [5.29, 11.32, 9.45], [2.73, 11.1, 10.25], [8.15, 7.3, 10.34], [5.64, 7.08, 11.02], [4.59, 9.42, 11.08], [7.05, 9.13, 11.85], [5.83, 11.65, 12.2], [3.1, 11.98, 12.96], [4.15, 9.69, 13.37], [7.74, 7.62, 14.02], [6.65, 10.02, 14.14], [5.2, 7.89, 14.87], [4.87, 11.68, 14.98], [2.32, 11.95, 15.69], [3.42, 9.57, 15.93], [5.93, 9.87, 16.62], [7.04, 7.46, 16.73], [4.52, 7.75, 17.45], [4.14, 11.53, 17.6], [6.68, 11.82, 18.32], [7.75, 9.41, 18.5], [5.22, 9.72, 19.19], [6.32, 7.3, 19.33], [3.79, 7.58, 20.08], [3.42, 11.36, 20.21], [5.96, 11.65, 20.93], [7.04, 9.24, 21.05], [4.49, 9.54, 21.73], [5.63, 7.16, 21.98], [8.16, 7.44, 22.72], [2.73, 11.23, 22.81], [1.91, 1.81, 12.89]], "top_of_the_easiest_route_A": [[4.06, 0.1, 0.57], [3.13, 2.56, 0.91], [-0.53, 4.72, 1.59], [0.55, 2.3, 1.69], [1.62, 5.29, 23.46], [2.69, 2.96, 23.52], [0.23, 3.25, 24.3], [1.37, 0.72, 24.65], [2.63, 6.27, 0.57], [1.7, 8.73, 0.91], [-1.96, 10.88, 1.59], [-0.88, 8.47, 1.69], [0.19, 11.46, 23.46], [1.26, 9.12, 23.52], [-1.19, 9.42, 24.3], [-0.06, 6.89, 24.65], [7.68, 6.27, 0.57], [6.75, 8.73, 0.91], [3.09, 10.88, 1.59], [4.17, 8.47, 1.69], [5.24, 11.46, 23.46], [6.31, 9.12, 23.52], [3.86, 9.42, 24.3], [4.99, 6.89, 24.65], [2.02, 4.41, 2.38], [2.35, 0.62, 2.49], [4.87, 0.36, 3.23], [3.79, 2.75, 3.45], [1.26, 2.46, 4.14], [0.17, 4.86, 4.23], [2.69, 4.57, 4.95], [3.04, 0.8, 5.1], [0.52, 0.51, 5.83], [-0.56, 2.93, 5.99], [1.96, 2.62, 6.7], [0.89, 5.03, 6.86], [3.41, 4.75, 7.56], [3.77, 0.98, 7.65], [1.24, 0.68, 8.44], [0.13, 3.09, 8.52], [2.67, 2.79, 9.21], [1.56, 5.17, 9.49], [-0.97, 4.88, 10.2], [4.47, 1.05, 10.1], [1.92, 0.88, 10.98], [0.73, 3.18, 11.03], [2.99, 3.8, 11.68], [1.99, 5.9, 12.49], [-0.49, 6.06, 13.16], [0.6, 3.65, 13.34], [4.27, 1.45, 14.47], [3.16, 3.89, 14.16], [1.64, 1.77, 14.88], [1.3, 5.54, 15.04], [-1.2, 5.76, 15.83], [-0.12, 3.41, 15.93], [2.38, 3.72, 16.64], [3.43, 1.3, 16.85], [0.93, 1.61, 17.47], [0.59, 5.37, 17.65], [3.12, 5.67, 18.34], [4.19, 3.25, 18.51], [1.65, 3.55, 19.21], [2.72, 1.13, 19.38], [0.2, 1.42, 20.1], [-0.17, 5.2, 20.23], [2.36, 5.49, 20.94], [3.45, 3.08, 21.06], [0.89, 3.37, 21.74], [2.02, 0.99, 21.99], [4.55, 1.27, 22.72], [-0.88, 5.06, 22.82], [0.6, 10.58, 2.38], [0.92, 6.79, 2.5], [3.45, 6.53, 3.24], [2.37, 8.92, 3.46], [-0.16, 8.63, 4.14], [-1.25, 11.04, 4.23], [1.26, 10.75, 4.97], [1.62, 6.97, 5.11], [-0.9, 6.67, 5.81], [-1.98, 9.09, 5.98], [0.55, 8.79, 6.7], [-0.53, 11.21, 6.84], [1.98, 10.91, 7.6], [2.35, 7.15, 7.73], [-0.15, 6.83, 8.39], [-1.27, 9.23, 8.53], [1.26, 8.97, 9.28], [0.18, 11.36, 9.47], [-2.28, 11.12, 10.01], [3.0, 7.28, 10.32], [0.44, 7.09, 10.99], [-0.6, 9.43, 11.06], [1.92, 9.08, 11.88], [0.82, 11.64, 12.22], [-1.84, 12.16, 13.06], [-0.85, 9.74, 13.38], [2.8, 7.67, 14.12], [1.69, 10.06, 14.15], [0.28, 7.93, 14.92], [-0.11, 11.73, 14.98], [-2.64, 11.99, 15.74], [-1.56, 9.61, 15.97], [0.96, 9.9, 16.64], [2.06, 7.49, 16.76], [-0.47, 7.77, 17.49], [-0.84, 11.56, 17.63], [1.68, 11.84, 18.33], [2.76, 9.41, 18.5], [0.22, 9.73, 19.2], [1.31, 7.31, 19.36], [-1.23, 7.59, 20.1], [-1.59, 11.37, 20.23], [0.94, 11.66, 20.94], [2.02, 9.25, 21.06], [-0.54, 9.54, 21.74], [0.6, 7.16, 21.99], [3.13, 7.44, 22.72], [-2.31, 11.23, 22.82], [5.64, 10.58, 2.38], [5.97, 6.79, 2.5], [8.49, 6.53, 3.24], [7.41, 8.92, 3.46], [4.88, 8.63, 4.14], [3.79, 11.03, 4.23], [6.31, 10.74, 4.97], [6.67, 6.97, 5.11], [4.14, 6.68, 5.83], [3.07, 9.1, 6.0], [5.59, 8.8, 6.7], [4.5, 11.2, 6.85], [7.01, 10.92, 7.59], [7.4, 7.14, 7.72], [4.88, 6.88, 8.43], [3.76, 9.26, 8.57], [6.3, 8.96, 9.26], [5.17, 11.33, 9.5], [2.67, 11.08, 10.26], [8.06, 7.26, 10.34], [5.55, 7.02, 11.01], [4.5, 9.38, 11.07], [6.94, 9.06, 11.89], [5.81, 11.57, 12.18], [3.21, 12.23, 13.03], [4.16, 9.78, 13.38], [7.82, 7.65, 14.06], [6.74, 10.09, 14.13], [5.27, 7.94, 14.87], [4.91, 11.73, 15.0], [2.4, 12.0, 15.73], [3.49, 9.6, 15.96], [6.01, 9.88, 16.61], [7.09, 7.48, 16.72], [4.57, 7.78, 17.47], [4.21, 11.55, 17.61], [6.73, 11.82, 18.36], [7.8, 9.41, 18.49], [5.27, 9.72, 19.2], [6.35, 7.31, 19.34], [3.82, 7.59, 20.09], [3.45, 11.37, 20.23], [5.98, 11.66, 20.95], [7.07, 9.24, 21.06], [4.51, 9.54, 21.74], [5.65, 7.16, 21.98], [8.17, 7.44, 22.72], [2.74, 11.23, 22.82], [4.03, 1.74, 12.26]]}, "run_times": ["search for forms and paths on the learned potential PET-MAD, 30 runs (95 to 169 atoms): 2 to 2,809 s each on 8 vCPUs (AMD EPYC, Intel Xeon).", "search for forms and paths on the learned potential PET-MAD, 2 runs (167 to 169 atoms): 4,278 to 5,295 s each on 16 vCPUs (AMD EPYC).", "force constants on the learned potential PET-MAD, from which DFT's optimiser starts, 25 runs (167 to 169 atoms): 41 to 247 s each on 8 vCPUs (AMD EPYC, Intel Xeon).", "r²SCAN relaxations of forms, paths and saddles in the DFT code, 36 runs (167 to 169 atoms): 14 to 189 s each on one H100.", "r²SCAN single point, with a search for lower electronic states, in the DFT code, 18 runs (167 to 169 atoms): 60 to 92 s each on one H100.", "PBEsol stresses of the perfect crystal, for its lattice, in the DFT code (2 atoms): 13 s on 16 vCPUs (AMD EPYC).", "PBEsol single point, with a search for lower electronic states, in the DFT code, 8 runs (167 to 169 atoms): 28 to 45 s each on one H100.", "RPBE stresses of the perfect crystal, for its lattice, in the DFT code (2 atoms): 13 s on 16 vCPUs (AMD EPYC).", "RPBE single point, with a search for lower electronic states, in the DFT code, 8 runs (167 to 169 atoms): 26 to 40 s each on one H100.", "r²SCAN single point, with a search for lower electronic states, in the DFT code (168 atoms): 60 s on one H200.", "PBEsol single point, with a search for lower electronic states, in the DFT code (168 atoms): 29 s on one H200.", "RPBE single point, with a search for lower electronic states, in the DFT code (168 atoms): 27 s on one H200.", "r²SCAN relaxations of forms, paths and saddles in the DFT code, 12 runs (95 to 96 atoms): 205 to 770 s each on 8 vCPUs (AMD EPYC 9755, Intel Xeon Platinum 8488C).", "r²SCAN single point, with a search for lower electronic states, in the DFT code, 7 runs (95 to 96 atoms): 676 to 1,257 s each on 8 vCPUs (AMD EPYC, AMD EPYC 9755).", "PBEsol single point, with a search for lower electronic states, in the DFT code, 5 runs (95 to 96 atoms): 238 to 498 s each on 8 vCPUs (AMD EPYC, AMD EPYC 9755).", "RPBE single point, with a search for lower electronic states, in the DFT code, 5 runs (95 to 96 atoms): 251 to 616 s each on 8 vCPUs (AMD EPYC, AMD EPYC 9755)."]}